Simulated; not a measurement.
{"series": "Substitutional Si at the basal ⟨a⟩ edge dislocation in hcp elements", "what_changes": "the host", "about": "These values are gathered from the members' own records, and the series may have further members that aren't given here. A pair of members is compared in the methods that have both. The methods disagree on it if two put it in opposite orders, each by more than any stated margin, and it's otherwise too close to tell if one is within that margin. Signs are counted likewise. A percentage is null where the mean size is within the margin. Agreement between methods doesn't show that they're right.", "quantities": [{"quantity": "the binding energy at the best place found, in eV (positive for attraction)", "methods_and_checks": ["Plane-wave PAW DFT, on periodic arrays of dislocations 1 to 4 nm apart. PBEsol relaxed the structures, or RPBE those of Fe, Co and Ni, and the other methods are single points. This kind of calculation narrowly missed its check against measurements. r²SCAN gave 9 of 13 bindings within a factor of 1.5 (median error 18%), while H in Al, N in Fe, O in Ta and Ag in Al were 36 to 70% too weak. Differences between like cases had 13 of 16 signs right, but a median error of 53%, where 50% was allowed. That covers only the hosts Al, Fe, Ni, Cu, Ag, Ta and W."], "members": [{"member": "Co", "note": "Its record lists doubts.", "r²SCAN": 0.08}, {"member": "Ru"}]}]}